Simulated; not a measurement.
{"series": "Single impacts of Ar on bare TiN(100), after adding 8.4 Cl per nm², along the normal, aimed at a point 0.1 Å from the highest atom, which is Cl", "what_changes": "the impact's energy", "about": "These values are gathered from the members' own records, and the series may have further members that aren't given here. A pair of members is compared in the methods that have both. The methods disagree on it if two put it in opposite orders, each by more than any stated margin, and it's otherwise too close to tell if one is within that margin. Signs are counted likewise. A percentage is null where the mean size is within the margin. Agreement between methods doesn't show that they're right.", "quantities": [{"quantity": "the share of its energy that the projectile takes away, in %", "methods_and_checks": ["Each value is from one trajectory of a neutral atom into a slab at rest, by Born–Oppenheimer dynamics in VASP in the functional that is named. It hasn't been checked against measurements. The periodic cells are small, which can change what leaves and the damage. Such cells were tested against much larger ones with Ar, on a learned potential. Where either cell lost an atom off its top, both lost as many in about 70%. The counts of broken bonds differed by 28% of their mean. Bonds are judged by distance."], "members": [{"member": "25 eV", "note": "In r²SCAN: The Ar is reflected, and keeps 1.78 eV (7.1% of its energy). Nothing else leaves within 297 fs. No bond is left broken or new.", "r²SCAN": 7.1}, {"member": "50 eV", "note": "In r²SCAN: The Ar is reflected, and keeps 1.53 eV (3.1% of its energy). Knocked clear, but too slow to get away: Cl. Once relaxed, atoms of the slab that have moved by over 1 Å: 2 Ti and 1 Cl (the deepest began 2.3 Å beneath the host's top), of which 3 took a like atom's place. The furthest move is 3.17 Å. Bonds between its remaining atoms that are broken: 7 Ti–N and 1 Ti–Cl. New ones: 7 Ti–N and 1 Ti–Cl (2.10 to 2.24 Å). Its own record lists a doubt.", "r²SCAN": 3.1}]}, {"quantity": "the projectile's greatest depth beneath the host's highest atom, in Å", "methods_and_checks": ["Each value is from one trajectory of a neutral atom into a slab at rest, by Born–Oppenheimer dynamics in VASP in the functional that is named. It hasn't been checked against measurements."], "members": [{"member": "25 eV", "r²SCAN": -3.29}, {"member": "50 eV", "note": "Its own record lists a doubt.", "r²SCAN": -3.02}]}, {"quantity": "the greatest kinetic energy of any of the slab's atoms, in eV", "methods_and_checks": ["Each value is from one trajectory of a neutral atom into a slab at rest, by Born–Oppenheimer dynamics in VASP in the functional that is named. It hasn't been checked against measurements."], "members": [{"member": "25 eV", "r²SCAN": 14.02}, {"member": "50 eV", "note": "Its own record lists a doubt.", "r²SCAN": 30.83}]}, {"quantity": "the potential energy at the step with the greatest force on the projectile, in eV", "methods_and_checks": ["Single points in VASP on structures from one r²SCAN trajectory for each member, counted from the slab at rest and the projectile far away. All the methods share those structures, and what an impact leaves is partly chance, so their agreement doesn't make a jump between members a trend. No such energy has been checked against a measurement."], "members": [{"member": "25 eV", "r²SCAN": 13.63, "r²SCAN+rVV10": 13.48, "PBEsol": 12.86, "RPBE": 13.85}, {"member": "50 eV", "note": "Its own record lists a doubt.", "r²SCAN": 25.35, "r²SCAN+rVV10": 25.19, "PBEsol": 24.34, "RPBE": 25.59}], "agreement": {"margin": 0.2, "all methods": {"on_each_member's_sign": {"agree": 2, "disagree": 0}, "on_each_pair's_order": {"agree": 1, "disagree": 0}}, "r²SCAN+rVV10 against r²SCAN": {"on_each_member's_sign": {"agree": 2, "disagree": 0}, "on_each_pair's_order": {"agree": 1, "disagree": 0}, "mean_difference": -0.155, "mean_absolute_difference_as_percent_of_the_mean_size": 0.8, "mean_absolute_difference_in_changes_between_members_as_percent_of_their_mean_size": 0.1}, "PBEsol against r²SCAN": {"on_each_member's_sign": {"agree": 2, "disagree": 0}, "on_each_pair's_order": {"agree": 1, "disagree": 0}, "mean_difference": -0.89, "mean_absolute_difference_as_percent_of_the_mean_size": 4.6, "mean_absolute_difference_in_changes_between_members_as_percent_of_their_mean_size": 2.0}, "RPBE against r²SCAN": {"on_each_member's_sign": {"agree": 2, "disagree": 0}, "on_each_pair's_order": {"agree": 1, "disagree": 0}, "mean_difference": 0.23, "mean_absolute_difference_as_percent_of_the_mean_size": 1.2, "mean_absolute_difference_in_changes_between_members_as_percent_of_their_mean_size": 0.2}}}]}